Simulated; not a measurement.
{"material": "P4₂/nmc HfO₂(100) on R-3 MnTiO₃(01-12)", "family": "junctions of semiconductors and insulators", "design": {"substrate": "MnTiO3", "film": "HfO2 P4_2/nmc", "fit": 1}, "method": "One abrupt interface between two stoichiometric slabs in vacuum, at 0 K, with the film strained to the substrate. Indices are on the axes of each space group's standard setting. Each crystal was relaxed beforehand in r²SCAN+rVV10 in VASP. The learned potential PET-MAD ranked its faces and endings, and with D3 chose the arrangement, and but for magnetic metals and some other magnets set the film's thinning and inner displacements and each slab's far face, which DFT holds as they are. r²SCAN+rVV10 in our DFT code (PAW, 480 eV, dipole correction) relaxed up to 6 Å on each side of the interface, and the same atoms of each slab alone, for up to three pairs of endings. The values are those of the pair with the highest work of separation less the cost of its two cuts, which is the potential's less what the bare slabs gain in DFT. Band edges are those of the unstrained bulk crystals in HSE06, plus any spin–orbit shift from r²SCAN in VASP, lined up by the atoms' potentials in each slab's middle, and followed to the interface along any field there.", "check_against_measurements": {"summary": "The valence offsets were compared with published measurements on 103 pairs, whatever face was measured, and the conduction offsets on 40, many of them derived from measured gaps. They were 0.91 and 0.93 eV off (root mean square). Half of the valence offsets were within 0.38 eV, but 19 missed by over 1 eV, and the worst by 3.9 eV. Sorted afterwards, those with a face that is said to be made neutral by a partly filled plane, or with a warning of a field, did no better than predicting no change, and those with a gap of over 6 eV were about 1.2 eV off. The work and the dipole are unchecked. About a fifth of the library was added after this comparison: most of its magnets, ordered alloys and semimetals, every crystal of over 24 atoms, and those with Pr, Nd or a noble gas.", "properties": {"valence offset": {"bar": "missed, with a mean error in a change of 0.92 eV, against a bar of 0.35 and 1.76 for predicting no change", "least_change_taken_as_resolved": "0.95 eV"}, "conduction offset": {"bar": "missed, with a mean error in a change of 0.70 eV, against a bar of 0.35 and 1.42 for predicting no change", "least_change_taken_as_resolved": "0.95 eV"}}}, "known_limit": "Our DFT code often warns that a k-mesh, which is shifted off Γ, lacks the crystal's symmetry. For 107 bulk crystals with that warning, the HSE06 gaps were within 0.1 eV of VASP's. Its effect on the slabs is untested.", "warnings": ["HSE06 can miss a magnet's gap by over 1 eV. It makes those of iron(III)'s and chromium(III)'s oxides too wide, and those of manganese(II)'s compounds too narrow.", "Nothing tests how far the two crystals would react in time, or whether this interface could be grown. Other faces, endings or oxygen contents can give very different values."], "substrate": {"formula": "MnTiO3", "space_group": "R-3", "lattice_lengths_A": [5.113, 5.113, 14.144], "face": "(01-12)", "cells_in_the_ending": 1, "outer_planes_before_relaxing": "O₂, MnTi at 0.4 Å, O₂ at 1.2 Å, MnTiO at 2.1 Å", "on_the_relaxed_bare_face": "each element's outermost atom lies at a depth of 0.0 Å for O, 0.4 Å for Mn and 0.6 Å for Ti", "space_group_note": "The group is that without the spins. The cell was relaxed in a magnetic order of lower symmetry.", "hse06_gap_eV": 3.36, "r2scan_rvv10_gap_without_spin_orbit_coupling_eV": 1.86, "spin_orbit_coupling_included": false, "bare_ionisation_energy_eV": 6.0, "bare_electron_affinity_eV": 2.64}, "film": {"formula": "HfO2", "space_group": "P4_2/nmc", "lattice_lengths_A": [3.564, 3.564, 5.152], "face": "(100)", "cells_in_the_ending": 1, "outer_planes_before_relaxing": "HfO₂, HfO₂ at 1.8 Å", "on_the_relaxed_bare_face": "each element's outermost atom lies at a depth of 0.0 Å for O and 0.3 Å for Hf", "note": "The lattice lengths are the unstrained crystal's, and the bare levels the strained film's.", "hse06_gap_eV": 6.3, "r2scan_rvv10_gap_without_spin_orbit_coupling_eV": 5.16, "spin_orbit_coupling_included": true, "bare_ionisation_energy_eV": 6.88, "bare_electron_affinity_eV": 0.58}, "fit": "3 cells of HfO₂(100) on 2 of MnTiO₃(01-12), with [001] along [2-1-10], in 56.9 Å² and 199 atoms; the film is strained by +4.0% and −0.8% in the plane and −1.9% along its normal", "values": {"valence_offset_eV": -1.67, "conduction_offset_eV": 1.27, "work_of_separation_J_per_m2": 2.15, "shortest_distance_across_A": 1.8, "interface_dipole_eV": -0.79, "alignment": "straddling (type I), with the lower conduction edge in MnTiO₃ and the higher valence edge in MnTiO₃"}, "standard_errors": {}, "definitions": {"valence_offset_eV": "The film's valence edge less the substrate's.", "conduction_offset_eV": "The film's conduction edge less the substrate's.", "work_of_separation_J_per_m2": "The energy to part the interface into two relaxed slabs, with the film still strained.", "shortest_distance_across_A": "The shortest distance between an atom of the substrate and one of the film.", "interface_dipole_eV": "How far joining raises the film's levels against the substrate's, from where a common vacuum level puts them."}, "search": ["the learned potential PET-MAD, with D3's dispersion, relaxed 32 placings, and has a work of separation of 2.27 J/m² for this one", "MnTiO₃ ends, before relaxing and in one cell of its face, in O₂, MnTi at 0.4 Å, O₂ at 1.2 Å, MnTiO at 2.1 Å", "HfO₂ ends, before relaxing and in one cell of its face, in HfO₂, HfO₂ at 1.8 Å", "the potential has no spin, and was given Mg in place of Mn"], "other_endings": [], "bonding": "shortest distance across 1.80 Å (O–Ti, the film's atom first); contacts within 1.17 times their covalent radii and 0.7 Å of both atoms' shortest: O–Ti 3.5 per nm² at 1.80–1.88 Å, Hf–O 7.0 per nm² at 2.06–2.57 Å, O–Mn 1.8 per nm² at 2.06 Å", "magnetism": ["bulk MnTiO₃ is antiferromagnetic, with 4.4 µB on Mn, which came lowest from 8 collinear starts in VASP's r²SCAN before it was relaxed, though another nearly ties with it; longer and non-collinear orders weren't tried, and the real crystal's may differ", "in our DFT code's spheres, which differ from VASP's, its magnetic atoms nearest the interface have 3.8 to 4.0 µB on Mn, against 3.9 µB on Mn at the bare face; inside the slab they have 4.0 µB on Mn", "MnTiO₃'s cells are counted as magnetic ones, and its slab's moments needn't cancel", "with spins started as in the bulk, the joined cell has 0.0 µB, and its parts 0.0"], "moments_of_the_structures_atoms_bohr_magnetons": [0.01, -0.01, -3.88, -0.08, 0.01, 0.01, -0.02, 3.96, 0.0, -0.02, -0.0, 0.0, -3.92, -0.02, 0.0, -0.0, 0.01, 4.03, -0.0, 0.0, -0.0, 0.0, -4.04, -0.02, 0.0, -0.0, 0.01, 4.04, -0.0, 0.0, -0.01, 0.0, -4.01, -0.01, 0.0, -0.0, 0.02, 4.03, -0.0, 0.0, -0.0, 0.01, -4.07, 0.0, 0.0, 0.0, 0.04, 4.03, 0.02, 0.01, 0.01, -0.01, -3.88, -0.08, 0.01, 0.01, -0.02, 3.96, 0.0, -0.02, -0.0, 0.0, -3.92, -0.02, 0.0, -0.0, 0.01, 4.03, -0.0, 0.0, -0.0, 0.0, -4.04, -0.02, 0.0, -0.0, 0.01, 4.04, -0.0, 0.0, -0.01, 0.0, -4.02, -0.02, 0.0, -0.0, 0.01, 3.97, -0.0, 0.0, 0.02, 0.01, -3.96, 0.01, 0.01, 0.0, 0.06, 3.75, 0.02, 0.01, -0.0, 0.0, 0.0, -0.0, 0.0, 0.0, -0.0, 0.0, 0.0, -0.0, 0.0, 0.0, -0.0, 0.0, 0.0, -0.0, 0.0, 0.0, 0.0, 0.0, 0.0, 0.0, 0.0, 0.0, 0.0, 0.0, 0.0, 0.0, 0.0, -0.0, -0.0, 0.05, 0.0, -0.0, 0.0, 0.0, -0.0, 0.0, 0.0, -0.0, 0.0, 0.0, -0.0, 0.0, 0.0, -0.0, 0.0, 0.0, -0.0, 0.0, 0.0, 0.0, 0.0, 0.0, 0.0, 0.0, 0.0, 0.0, 0.0, 0.0, 0.0, 0.0, 0.0, 0.0, 0.01, 0.0, -0.0, 0.0, 0.0, -0.0, 0.0, 0.0, -0.0, 0.0, 0.0, -0.0, 0.0, 0.0, -0.0, 0.0, 0.0, -0.0, 0.0, 0.0, -0.0, 0.0, 0.0, 0.0, 0.0, 0.0, 0.0, 0.0, -0.0, 0.0, 0.0, 0.01, 0.0, 0.0, 0.0], "structure": {"cell_A": [[5.113, 0.0, 0.0], [0.0, 11.125, 0.0], [0.0, 0.0, 50.4]], "symbols": "O O Mn Ti O O Ti Mn O O O O Mn Ti O O Ti Mn O O O O Mn Ti O O Ti Mn O O O O Mn Ti O O Ti Mn O O O O Mn Ti O O Ti Mn O O O O Mn Ti O O Ti Mn O O O O Mn Ti O O Ti Mn O O O O Mn Ti O O Ti Mn O O O O Mn Ti O O Ti Mn O O O O Mn Ti O O Ti Mn O O Hf O O Hf O O Hf O O Hf O O Hf O O Hf O O Hf O O Hf O O Hf O O Hf O O Hf O O Hf O O Hf O O Hf O O Hf O O Hf O O Hf O O Hf O O Hf O O Hf O O Hf O O Hf O O Hf O O Hf O O Hf O O Hf O O Hf O O Hf O O Hf O O Hf O O Hf O O Hf O O Hf O O", "substrate_atoms": 100, "positions_from_the_learned_potential_A": [[4.37, 4.11, 6.96], [3.49, 1.23, 7.06], [2.69, 3.13, 7.37], [4.89, 0.19, 7.47], [1.07, 1.78, 7.92], [1.59, 4.75, 8.05], [2.42, 0.68, 8.77], [0.05, 3.32, 8.79], [4.23, 5.51, 9.18], [3.27, 2.63, 9.26], [1.83, 0.79, 10.53], [0.87, 3.55, 10.65], [5.11, 11.11, 10.99], [2.56, 2.76, 10.95], [3.56, 4.17, 11.64], [4.11, 1.63, 11.76], [0.0, 3.06, 12.47], [2.56, 0.21, 12.51], [1.68, 2.26, 12.76], [0.68, 4.98, 12.93], [4.43, 3.17, 14.22], [3.43, 0.33, 14.4], [2.56, 2.38, 14.64], [0.0, 5.09, 14.68], [1.0, 0.96, 15.39], [1.56, 3.98, 15.51], [2.56, 5.41, 16.22], [0.0, 2.56, 16.26], [4.24, 4.61, 16.51], [3.24, 1.76, 16.68], [1.88, 5.52, 17.98], [0.88, 2.68, 18.15], [0.0, 4.72, 18.39], [2.56, 1.88, 18.43], [3.55, 3.31, 19.12], [4.12, 0.75, 19.22], [0.01, 2.16, 19.94], [2.56, 4.94, 19.94], [1.69, 1.38, 20.26], [0.69, 4.12, 20.37], [4.42, 2.31, 21.69], [3.46, 5.07, 21.78], [2.58, 1.43, 22.18], [5.08, 4.2, 22.08], [1.0, 0.09, 22.88], [1.52, 3.12, 22.99], [2.47, 4.69, 23.65], [0.04, 1.78, 23.68], [4.13, 3.73, 23.94], [3.45, 0.6, 24.01], [4.37, 9.67, 6.96], [3.49, 6.79, 7.06], [2.69, 8.69, 7.37], [4.89, 5.76, 7.47], [1.07, 7.35, 7.92], [1.59, 10.31, 8.05], [2.42, 6.25, 8.77], [0.05, 8.88, 8.79], [4.23, 11.07, 9.18], [3.27, 8.2, 9.26], [1.83, 6.36, 10.53], [0.87, 9.11, 10.65], [5.11, 5.55, 10.99], [2.56, 8.32, 10.95], [3.56, 9.73, 11.64], [4.11, 7.19, 11.76], [0.0, 8.62, 12.47], [2.56, 5.78, 12.51], [1.68, 7.82, 12.76], [0.68, 10.54, 12.93], [4.43, 8.74, 14.22], [3.43, 5.89, 14.4], [2.56, 7.94, 14.64], [0.0, 10.65, 14.68], [1.0, 6.52, 15.39], [1.56, 9.54, 15.51], [2.56, 10.97, 16.22], [0.0, 8.13, 16.26], [4.24, 10.17, 16.51], [3.24, 7.33, 16.68], [1.88, 11.09, 17.98], [0.88, 8.24, 18.15], [0.0, 10.29, 18.39], [2.56, 7.44, 18.43], [3.55, 8.89, 19.05], [4.11, 6.3, 19.19], [0.01, 7.73, 19.86], [2.53, 10.49, 19.91], [1.68, 6.92, 20.23], [0.68, 9.71, 20.33], [4.31, 7.89, 21.48], [3.39, 10.59, 21.72], [2.56, 7.08, 22.06], [5.06, 9.87, 22.06], [1.01, 5.68, 22.78], [1.46, 8.6, 22.84], [2.52, 9.99, 23.63], [5.07, 7.27, 23.14], [4.13, 9.07, 23.69], [3.36, 6.63, 23.99], [4.2, 0.12, 43.14], [0.18, 1.97, 43.44], [2.9, 1.95, 43.41], [1.59, 1.97, 41.88], [0.44, 0.12, 41.64], [2.94, 0.1, 41.62], [3.88, 0.13, 39.75], [4.77, 1.98, 39.73], [2.24, 1.94, 39.89], [1.23, 1.97, 38.09], [0.25, 0.11, 38.09], [2.78, 0.11, 38.09], [3.83, 0.11, 36.34], [4.82, 1.96, 36.35], [2.29, 1.96, 36.34], [1.23, 1.97, 34.6], [0.25, 0.11, 34.6], [2.78, 0.11, 34.6], [3.83, 0.11, 32.85], [4.82, 1.96, 32.85], [2.29, 1.96, 32.85], [1.23, 1.97, 31.1], [0.25, 0.11, 31.1], [2.78, 0.11, 31.1], [3.86, 0.14, 29.38], [4.86, 1.94, 29.43], [2.34, 2.0, 29.32], [1.26, 1.89, 27.55], [0.14, 0.17, 27.63], [2.64, 11.04, 27.71], [3.81, 0.19, 26.0], [0.07, 1.87, 25.7], [2.75, 2.01, 26.27], [4.2, 3.83, 43.14], [0.18, 5.68, 43.44], [2.9, 5.66, 43.41], [1.59, 5.67, 41.88], [0.44, 3.83, 41.64], [2.94, 3.81, 41.62], [3.88, 3.84, 39.75], [4.77, 5.69, 39.73], [2.24, 5.65, 39.89], [1.23, 5.68, 38.09], [0.25, 3.82, 38.09], [2.78, 3.82, 38.09], [3.83, 3.82, 36.34], [4.82, 5.67, 36.35], [2.29, 5.66, 36.34], [1.23, 5.68, 34.6], [0.25, 3.82, 34.6], [2.78, 3.82, 34.6], [3.83, 3.82, 32.85], [4.82, 5.67, 32.85], [2.29, 5.66, 32.85], [1.23, 5.68, 31.1], [0.25, 3.82, 31.1], [2.78, 3.82, 31.1], [3.87, 3.75, 29.38], [4.81, 5.61, 29.3], [2.2, 5.99, 29.33], [1.16, 5.64, 27.57], [0.24, 3.69, 27.62], [2.79, 4.17, 27.73], [3.95, 3.7, 26.03], [4.78, 5.7, 26.07], [2.14, 4.7, 25.41], [4.2, 7.54, 43.14], [0.18, 9.39, 43.44], [2.9, 9.37, 43.41], [1.59, 9.38, 41.88], [0.44, 7.53, 41.64], [2.94, 7.52, 41.62], [3.88, 7.55, 39.75], [4.77, 9.39, 39.73], [2.24, 9.36, 39.89], [1.23, 9.38, 38.09], [0.25, 7.53, 38.09], [2.78, 7.53, 38.09], [3.83, 7.53, 36.34], [4.82, 9.38, 36.35], [2.29, 9.37, 36.34], [1.23, 9.38, 34.6], [0.25, 7.53, 34.6], [2.78, 7.53, 34.6], [3.83, 7.53, 32.85], [4.82, 9.38, 32.85], [2.29, 9.37, 32.85], [1.23, 9.38, 31.1], [0.25, 7.53, 31.1], [2.78, 7.53, 31.1], [3.76, 7.52, 29.33], [4.78, 9.43, 29.36], [2.2, 9.08, 29.28], [1.15, 9.38, 27.49], [0.08, 7.53, 27.7], [2.47, 7.42, 27.11], [3.9, 7.53, 25.8], [4.72, 9.39, 26.13], [2.22, 9.82, 25.48]], "relaxed_positions_A": [[4.37, 4.11, 6.96], [3.49, 1.23, 7.06], [2.69, 3.13, 7.37], [4.89, 0.19, 7.47], [1.07, 1.78, 7.92], [1.59, 4.75, 8.05], [2.42, 0.68, 8.77], [0.05, 3.32, 8.79], [4.23, 5.51, 9.18], [3.27, 2.63, 9.26], [1.83, 0.79, 10.53], [0.87, 3.55, 10.65], [5.11, 11.11, 10.99], [2.56, 2.76, 10.95], [3.56, 4.17, 11.64], [4.11, 1.63, 11.76], [0.0, 3.06, 12.47], [2.56, 0.21, 12.51], [1.68, 2.26, 12.76], [0.68, 4.98, 12.93], [4.43, 3.17, 14.22], [3.43, 0.33, 14.4], [2.56, 2.38, 14.64], [0.0, 5.09, 14.68], [1.0, 0.96, 15.39], [1.56, 3.98, 15.51], [2.56, 5.41, 16.22], [0.0, 2.56, 16.26], [4.24, 4.61, 16.51], [3.24, 1.76, 16.68], [1.88, 5.52, 17.98], [0.88, 2.68, 18.15], [0.0, 4.72, 18.39], [2.56, 1.88, 18.43], [3.55, 3.3, 19.14], [4.12, 0.77, 19.25], [0.01, 2.18, 19.96], [2.55, 4.9, 20.01], [1.68, 1.4, 20.28], [0.67, 4.1, 20.44], [4.42, 2.3, 21.73], [3.45, 5.05, 21.87], [2.57, 1.48, 22.23], [5.07, 4.16, 22.16], [0.99, 0.04, 22.96], [1.53, 3.13, 23.06], [2.46, 4.71, 23.76], [0.1, 1.73, 23.77], [4.11, 3.75, 24.03], [3.42, 0.58, 24.13], [4.37, 9.67, 6.96], [3.49, 6.79, 7.06], [2.69, 8.69, 7.37], [4.89, 5.76, 7.47], [1.07, 7.35, 7.92], [1.59, 10.31, 8.05], [2.42, 6.25, 8.77], [0.05, 8.88, 8.79], [4.23, 11.07, 9.18], [3.27, 8.2, 9.26], [1.83, 6.36, 10.53], [0.87, 9.11, 10.65], [5.11, 5.55, 10.99], [2.56, 8.32, 10.95], [3.56, 9.73, 11.64], [4.11, 7.19, 11.76], [0.0, 8.62, 12.47], [2.56, 5.78, 12.51], [1.68, 7.82, 12.76], [0.68, 10.54, 12.93], [4.43, 8.74, 14.22], [3.43, 5.89, 14.4], [2.56, 7.94, 14.64], [0.0, 10.65, 14.68], [1.0, 6.52, 15.39], [1.56, 9.54, 15.51], [2.56, 10.97, 16.22], [0.0, 8.13, 16.26], [4.24, 10.17, 16.51], [3.24, 7.33, 16.68], [1.88, 11.09, 17.98], [0.88, 8.24, 18.15], [0.0, 10.29, 18.39], [2.56, 7.44, 18.43], [3.55, 8.88, 19.09], [4.11, 6.32, 19.21], [0.01, 7.75, 19.87], [2.53, 10.46, 19.98], [1.67, 6.94, 20.23], [0.66, 9.69, 20.41], [4.35, 7.88, 21.54], [3.39, 10.56, 21.82], [2.54, 7.11, 22.09], [5.05, 9.82, 22.15], [0.99, 5.63, 22.84], [1.44, 8.62, 22.93], [2.51, 10.0, 23.74], [5.05, 7.22, 23.29], [4.11, 9.04, 23.8], [3.28, 6.61, 24.11], [4.21, 0.13, 43.21], [0.18, 1.98, 43.5], [2.9, 1.96, 43.47], [1.6, 1.97, 41.95], [0.44, 0.12, 41.7], [2.94, 0.11, 41.69], [3.89, 0.14, 39.82], [4.77, 1.98, 39.8], [2.25, 1.95, 39.96], [1.24, 1.97, 38.16], [0.25, 0.12, 38.16], [2.78, 0.12, 38.16], [3.84, 0.12, 36.41], [4.82, 1.97, 36.42], [2.29, 1.96, 36.41], [1.24, 1.97, 34.67], [0.25, 0.12, 34.67], [2.78, 0.12, 34.67], [3.84, 0.12, 32.92], [4.82, 1.97, 32.92], [2.29, 1.96, 32.92], [1.24, 1.97, 31.17], [0.25, 0.12, 31.17], [2.78, 0.12, 31.17], [3.87, 0.14, 29.46], [4.87, 1.95, 29.51], [2.36, 2.01, 29.41], [1.28, 1.9, 27.64], [0.16, 0.18, 27.73], [2.65, 11.05, 27.8], [3.81, 0.2, 26.12], [0.07, 1.89, 25.83], [2.75, 2.02, 26.35], [4.21, 3.83, 43.21], [0.18, 5.69, 43.5], [2.9, 5.66, 43.47], [1.6, 5.68, 41.95], [0.44, 3.83, 41.7], [2.94, 3.81, 41.69], [3.89, 3.85, 39.82], [4.77, 5.69, 39.8], [2.25, 5.66, 39.96], [1.24, 5.68, 38.16], [0.25, 3.83, 38.16], [2.78, 3.83, 38.16], [3.84, 3.83, 36.41], [4.82, 5.68, 36.42], [2.29, 5.67, 36.41], [1.24, 5.68, 34.67], [0.25, 3.83, 34.67], [2.78, 3.83, 34.67], [3.84, 3.83, 32.92], [4.82, 5.68, 32.92], [2.29, 5.67, 32.92], [1.24, 5.68, 31.17], [0.25, 3.83, 31.17], [2.78, 3.83, 31.17], [3.88, 3.76, 29.46], [4.8, 5.62, 29.38], [2.19, 5.99, 29.39], [1.18, 5.63, 27.62], [0.24, 3.7, 27.71], [2.79, 4.16, 27.81], [3.95, 3.71, 26.12], [4.76, 5.71, 26.15], [2.1, 4.71, 25.52], [4.21, 7.54, 43.21], [0.18, 9.39, 43.5], [2.9, 9.37, 43.47], [1.6, 9.39, 41.95], [0.44, 7.54, 41.7], [2.94, 7.52, 41.69], [3.89, 7.56, 39.82], [4.77, 9.4, 39.8], [2.25, 9.37, 39.96], [1.24, 9.39, 38.16], [0.25, 7.54, 38.16], [2.78, 7.54, 38.16], [3.84, 7.53, 36.41], [4.82, 9.39, 36.42], [2.29, 9.38, 36.41], [1.24, 9.39, 34.67], [0.25, 7.54, 34.67], [2.78, 7.54, 34.67], [3.84, 7.53, 32.92], [4.82, 9.39, 32.92], [2.29, 9.38, 32.92], [1.24, 9.39, 31.17], [0.25, 7.54, 31.17], [2.78, 7.54, 31.17], [3.76, 7.52, 29.39], [4.77, 9.42, 29.44], [2.2, 9.1, 29.35], [1.18, 9.39, 27.56], [0.1, 7.54, 27.74], [2.51, 7.44, 27.21], [3.93, 7.56, 25.89], [4.72, 9.42, 26.23], [2.21, 9.81, 25.59]], "largest_force_eV_per_A": 0.043}, "run_times": ["structure search with the learned potential PET-MAD and D3 (199 atoms): 528 s on 16 vCPUs (AMD EPYC).", "r²SCAN+rVV10 potentials and edges of a bulk crystal in our DFT code, 2 runs (6 to 10 atoms): 4 to 14 s each on 16 vCPUs (AMD EPYC).", "HSE06 band edges of a bulk crystal in our DFT code, 2 runs (6 to 10 atoms): 7 to 20 s each on 16 vCPUs (AMD EPYC).", "r²SCAN+rVV10 relaxation of a slab in our DFT code, 3 runs (99 to 199 atoms): 164 to 2,472 s each on 16 vCPUs (Intel Xeon).", "r²SCAN+rVV10 single point of a slab in our DFT code, 3 runs (99 to 199 atoms): 58 to 630 s each on 16 vCPUs (Intel Xeon)."]}